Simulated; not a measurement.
{"series": "Wet etching by two HF, with 3 further water molecules: Si–OSi(OH)₃, with OH or CH₃ on the centre", "what_changes": "the number of CH₃ groups on the centre", "about": "These values are gathered from the members' own records, and the series may have further members that aren't given here. A pair of members is compared in the methods that have both. The methods disagree on it if two put it in opposite orders, each by more than any stated margin, and it's otherwise too close to tell if one is within that margin. Signs are counted likewise. A percentage is null where the mean size is within the margin. Agreement between methods doesn't show that they're right.", "quantities": [{"quantity": "the free-energy barrier at 25 °C, in kJ/mol, as the largest rise from the separate reactants, their complex or an intermediate", "methods_and_checks": ["Each cluster is a free molecule, whose name gives the bond that breaks after a dash, or as atoms 1 and 2 of its SMILES, and one step's rate isn't a film's etch rate. The functionals' values are def2-TZVPD single points by PySCF 2.15.1, in SMD water unless another continuum is named, on B3LYP-D4's structures, which a learned potential proposed, and with B3LYP-D4's vibrations. Any CCSD(T) is Psi4 1.11's DLPNO, with MP2's correction to the basis limit and ωB97M-V's solvation. The separate reactants are the cluster alone, and the etchant with its waters, each at 1 mol/L but for water, which is pure. Every method's barrier is along the path whose top is the lowest found by ωB97M-V, though it may start from a minimum beside that path, and every method's highest free energy is on that same path, which needn't be the lowest by the other methods. These calculations missed their check against measurements. ωB97M-V's barriers are 13 kJ/mol (17%) off on average for molecules in water, and order 49 of 53 clearly different pairs rightly, but its differences are about as far off as the measured ones are large. Against films' etch rates it's 27 kJ/mol (30%) off for Si, Ge and their compounds, and 44 (54%) too low for metals' oxides. It orders only 24 of 35 clear pairs of films rightly, and wrongly makes nitride faster than silica in dilute HF, and Ge slower than Si in H₂O₂.", "The etchant's parts start together, and the cost of bringing them together from a dilute bath is left out."], "members": [{"member": "Si(OH)₃–OSi(OH)₃", "note": "Associative. Its zero leaves out the coming together of HF and HF from a dilute bath, whose free energy is +4 kJ/mol by ωB97M-V at 1 mol/L, from three waters round each.", "ωB97M-V": 50.6, "PBE0-D3(BJ)": 50.2, "r²SCAN-D4": 42.7, "LC-ωPBE-D3(BJ)": 56.2, "ωB97M-V in C-PCM": 57.0}, {"member": "Si(CH₃)(OH)₂–OSi(OH)₃", "note": "Associative. Its zero leaves out the coming together of HF and HF from a dilute bath, whose free energy is +4 kJ/mol by ωB97M-V at 1 mol/L, from three waters round each.", "ωB97M-V": 66.7, "PBE0-D3(BJ)": 68.7, "r²SCAN-D4": 62.9, "LC-ωPBE-D3(BJ)": 70.1, "ωB97M-V in C-PCM": 72.1}, {"member": "Si(CH₃)₂(OH)–OSi(OH)₃", "note": "Associative. Its zero leaves out the coming together of HF and HF from a dilute bath, whose free energy is +4 kJ/mol by ωB97M-V at 1 mol/L, from three waters round each.", "ωB97M-V": 66.6, "PBE0-D3(BJ)": 68.4, "r²SCAN-D4": 63.6, "LC-ωPBE-D3(BJ)": 70.7, "ωB97M-V in C-PCM": 69.7}, {"member": "Si(CH₃)₃–OSi(OH)₃", "note": "Direct. Its zero leaves out the coming together of HF and HF from a dilute bath, whose free energy is +4 kJ/mol by ωB97M-V at 1 mol/L, from three waters round each.", "ωB97M-V": 90.9, "PBE0-D3(BJ)": 96.7, "r²SCAN-D4": 86.8, "LC-ωPBE-D3(BJ)": 95.5, "ωB97M-V in C-PCM": 107.1}], "agreement": {"margin": 4.0, "all methods": {"on_each_member's_sign": {"agree": 4, "disagree": 0}, "on_each_pair's_order": {"agree": 5, "disagree": 0, "too_close_to_tell": 1}}, "PBE0-D3(BJ) against ωB97M-V": {"on_each_member's_sign": {"agree": 4, "disagree": 0}, "on_each_pair's_order": {"agree": 5, "disagree": 0, "too_close_to_tell": 1}, "mean_difference": 2.3, "mean_absolute_difference_as_percent_of_the_mean_size": 3.6, "mean_absolute_difference_in_changes_between_members_as_percent_of_their_mean_size": 15.5}, "r²SCAN-D4 against ωB97M-V": {"on_each_member's_sign": {"agree": 4, "disagree": 0}, "on_each_pair's_order": {"agree": 5, "disagree": 0, "too_close_to_tell": 1}, "mean_difference": -4.7, "mean_absolute_difference_as_percent_of_the_mean_size": 6.8, "mean_absolute_difference_in_changes_between_members_as_percent_of_their_mean_size": 12.4}, "LC-ωPBE-D3(BJ) against ωB97M-V": {"on_each_member's_sign": {"agree": 4, "disagree": 0}, "on_each_pair's_order": {"agree": 5, "disagree": 0, "too_close_to_tell": 1}, "mean_difference": 4.42, "mean_absolute_difference_as_percent_of_the_mean_size": 6.4, "mean_absolute_difference_in_changes_between_members_as_percent_of_their_mean_size": 5.9}, "ωB97M-V in C-PCM against ωB97M-V": {"on_each_member's_sign": {"agree": 4, "disagree": 0}, "on_each_pair's_order": {"agree": 5, "disagree": 0, "too_close_to_tell": 1}, "mean_difference": 7.77, "mean_absolute_difference_as_percent_of_the_mean_size": 11.3, "mean_absolute_difference_in_changes_between_members_as_percent_of_their_mean_size": 33.3}}}, {"quantity": "the path's highest free energy above the separate reactants at 25 °C, in kJ/mol", "methods_and_checks": ["Each cluster is a free molecule, whose name gives the bond that breaks after a dash, or as atoms 1 and 2 of its SMILES, and one step's rate isn't a film's etch rate. The functionals' values are def2-TZVPD single points by PySCF 2.15.1, in SMD water unless another continuum is named, on B3LYP-D4's structures, which a learned potential proposed, and with B3LYP-D4's vibrations. Any CCSD(T) is Psi4 1.11's DLPNO, with MP2's correction to the basis limit and ωB97M-V's solvation. The separate reactants are the cluster alone, and the etchant with its waters, each at 1 mol/L but for water, which is pure. Every method's barrier is along the path whose top is the lowest found by ωB97M-V, though it may start from a minimum beside that path, and every method's highest free energy is on that same path, which needn't be the lowest by the other methods. These calculations missed their check against measurements. ωB97M-V's barriers are 13 kJ/mol (17%) off on average for molecules in water, and order 49 of 53 clearly different pairs rightly, but its differences are about as far off as the measured ones are large. Against films' etch rates it's 27 kJ/mol (30%) off for Si, Ge and their compounds, and 44 (54%) too low for metals' oxides. It orders only 24 of 35 clear pairs of films rightly, and wrongly makes nitride faster than silica in dilute HF, and Ge slower than Si in H₂O₂.", "The etchant's parts start together, and the cost of bringing them together from a dilute bath is left out."], "members": [{"member": "Si(OH)₃–OSi(OH)₃", "ωB97M-V": 50.6, "PBE0-D3(BJ)": 50.2, "r²SCAN-D4": 42.7, "LC-ωPBE-D3(BJ)": 56.2, "ωB97M-V in C-PCM": 57.0}, {"member": "Si(CH₃)(OH)₂–OSi(OH)₃", "ωB97M-V": 66.7, "PBE0-D3(BJ)": 68.7, "r²SCAN-D4": 62.9, "LC-ωPBE-D3(BJ)": 70.1, "ωB97M-V in C-PCM": 72.1}, {"member": "Si(CH₃)₂(OH)–OSi(OH)₃", "ωB97M-V": 66.6, "PBE0-D3(BJ)": 68.4, "r²SCAN-D4": 63.6, "LC-ωPBE-D3(BJ)": 70.7, "ωB97M-V in C-PCM": 69.7}, {"member": "Si(CH₃)₃–OSi(OH)₃", "ωB97M-V": 90.9, "PBE0-D3(BJ)": 96.7, "r²SCAN-D4": 86.8, "LC-ωPBE-D3(BJ)": 95.5, "ωB97M-V in C-PCM": 107.1}], "agreement": {"margin": 4.0, "all methods": {"on_each_member's_sign": {"agree": 4, "disagree": 0}, "on_each_pair's_order": {"agree": 5, "disagree": 0, "too_close_to_tell": 1}}, "PBE0-D3(BJ) against ωB97M-V": {"on_each_member's_sign": {"agree": 4, "disagree": 0}, "on_each_pair's_order": {"agree": 5, "disagree": 0, "too_close_to_tell": 1}, "mean_difference": 2.3, "mean_absolute_difference_as_percent_of_the_mean_size": 3.6, "mean_absolute_difference_in_changes_between_members_as_percent_of_their_mean_size": 15.5}, "r²SCAN-D4 against ωB97M-V": {"on_each_member's_sign": {"agree": 4, "disagree": 0}, "on_each_pair's_order": {"agree": 5, "disagree": 0, "too_close_to_tell": 1}, "mean_difference": -4.7, "mean_absolute_difference_as_percent_of_the_mean_size": 6.8, "mean_absolute_difference_in_changes_between_members_as_percent_of_their_mean_size": 12.4}, "LC-ωPBE-D3(BJ) against ωB97M-V": {"on_each_member's_sign": {"agree": 4, "disagree": 0}, "on_each_pair's_order": {"agree": 5, "disagree": 0, "too_close_to_tell": 1}, "mean_difference": 4.42, "mean_absolute_difference_as_percent_of_the_mean_size": 6.4, "mean_absolute_difference_in_changes_between_members_as_percent_of_their_mean_size": 5.9}, "ωB97M-V in C-PCM against ωB97M-V": {"on_each_member's_sign": {"agree": 4, "disagree": 0}, "on_each_pair's_order": {"agree": 5, "disagree": 0, "too_close_to_tell": 1}, "mean_difference": 7.77, "mean_absolute_difference_as_percent_of_the_mean_size": 11.3, "mean_absolute_difference_in_changes_between_members_as_percent_of_their_mean_size": 33.3}}}]}